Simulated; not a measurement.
{"material": "P4/mbm KAlF₄(001) on Pa-3 MgTe₂(100)", "family": "junctions of semiconductors and insulators", "design": {"substrate": "MgTe2", "film": "KAlF4", "fit": 1}, "method": "One abrupt interface between two stoichiometric slabs in vacuum, at 0 K, with the film strained to the substrate. Indices are on the axes of each space group's standard setting. Each crystal was relaxed beforehand in r²SCAN+rVV10 in VASP. The learned potential PET-MAD ranked its faces and endings, and with D3 chose the arrangement, and but for magnetic metals and some other magnets set the film's thinning and inner displacements and each slab's far face, which DFT holds as they are. r²SCAN+rVV10 in our DFT code (PAW, 480 eV, dipole correction) relaxed up to 6 Å on each side of the interface, and the same atoms of each slab alone, for up to three pairs of endings. The values are those of the pair with the highest work of separation less the cost of its two cuts, which is the potential's less what the bare slabs gain in DFT. Band edges are those of the unstrained bulk crystals in HSE06, plus any spin–orbit shift from r²SCAN in VASP, lined up by the atoms' potentials in each slab's middle, and followed to the interface along any field there.", "check_against_measurements": {"summary": "The valence offsets were compared with published measurements on 103 pairs, whatever face was measured, and the conduction offsets on 40, many of them derived from measured gaps. They were 0.91 and 0.93 eV off (root mean square). Half of the valence offsets were within 0.38 eV, but 19 missed by over 1 eV, and the worst by 3.9 eV. Sorted afterwards, those with a face that is said to be made neutral by a partly filled plane, or with a warning of a field, did no better than predicting no change, and those with a gap of over 6 eV were about 1.2 eV off. The work and the dipole are unchecked. About a fifth of the library was added after this comparison: most of its magnets, ordered alloys and semimetals, every crystal of over 24 atoms, and those with Pr, Nd or a noble gas.", "properties": {"valence offset": {"bar": "missed, with a mean error in a change of 0.92 eV, against a bar of 0.35 and 1.76 for predicting no change", "least_change_taken_as_resolved": "0.95 eV"}, "conduction offset": {"bar": "missed, with a mean error in a change of 0.70 eV, against a bar of 0.35 and 1.42 for predicting no change", "least_change_taken_as_resolved": "0.95 eV"}}}, "warnings": ["Nothing tests how far the two crystals would react in time, or whether this interface could be grown. Other faces, endings or oxygen contents can give very different values."], "caution": "Some of these results are doubtful; see the notes after them.", "substrate": {"formula": "MgTe2", "space_group": "Pa-3", "lattice_lengths_A": [7.043, 7.043, 7.043], "face": "(100)", "cells_in_the_ending": 1, "outer_planes_before_relaxing": "Te₂, Mg₂ at 0.8 Å, Te₂ at 1.6 Å", "on_the_relaxed_bare_face": "each element's outermost atom lies at a depth of 0.0 Å for Te and 1.1 Å for Mg", "hse06_gap_eV": 1.74, "r2scan_rvv10_gap_without_spin_orbit_coupling_eV": 1.33, "spin_orbit_coupling_included": true, "bare_ionisation_energy_eV": 5.51, "bare_electron_affinity_eV": 3.77}, "film": {"formula": "KAlF4", "space_group": "P4/mbm", "lattice_lengths_A": [4.982, 4.982, 6.124], "face": "(001)", "cells_in_the_ending": 1, "outer_planes_before_relaxing": "K, F₂ at 1.3 Å (the cut goes through a plane of K₂, and leaves it partly filled, with K)", "on_the_relaxed_bare_face": "each element's outermost atom lies at a depth of 0.0 Å for K, 0.6 Å for F and 2.4 Å for Al", "note": "The lattice lengths are the unstrained crystal's, and the bare levels the strained film's.", "hse06_gap_eV": 9.7, "r2scan_rvv10_gap_without_spin_orbit_coupling_eV": 8.24, "spin_orbit_coupling_included": false, "bare_ionisation_energy_eV": 7.88, "bare_electron_affinity_eV": -1.82}, "fit": "2 cells of KAlF₄(001) on 1 of MgTe₂(100), with [110] along [010], in 49.6 Å² and 114 atoms; the film is strained by +0.0% and +0.0% in the plane and +0.2% along its normal", "values": {"valence_offset_eV": -2.38, "conduction_offset_eV": 5.58, "work_of_separation_J_per_m2": 0.12, "shortest_distance_across_A": 3.65, "interface_dipole_eV": -0.01, "alignment": "straddling (type I), with the lower conduction edge in MgTe₂ and the higher valence edge in MgTe₂"}, "standard_errors": {}, "definitions": {"valence_offset_eV": "The film's valence edge less the substrate's.", "conduction_offset_eV": "The film's conduction edge less the substrate's.", "work_of_separation_J_per_m2": "The energy to part the interface into two relaxed slabs, with the film still strained.", "shortest_distance_across_A": "The shortest distance between an atom of the substrate and one of the film.", "interface_dipole_eV": "How far joining raises the film's levels against the substrate's, from where a common vacuum level puts them."}, "search": ["the learned potential PET-MAD, with D3's dispersion, relaxed 32 placings, and has a work of separation of 0.17 J/m² for this one", "MgTe₂ ends, before relaxing and in one cell of its face, in Te₂, Mg₂ at 0.8 Å, Te₂ at 1.6 Å", "KAlF₄ ends, before relaxing and in one cell of its face, in K, F₂ at 1.3 Å (the cut goes through a plane of K₂, and leaves it partly filled, with K)"], "other_endings": [], "bonding": "shortest distance across 3.65 Å (K–Te, the film's atom first); contacts within 1.17 times their covalent radii and 0.7 Å of both atoms' shortest: K–Te 4.0 per nm² at 3.65–3.66 Å", "structure": {"cell_A": [[7.043, 0.0, 0.0], [0.0, 7.043, 0.0], [0.0, 0.0, 57.6]], "symbols": "Te Te Mg Mg Te Te Te Te Mg Mg Te Te Te Te Mg Mg Te Te Te Te Mg Mg Te Te Te Te Mg Mg Te Te Te Te Mg Mg Te Te Te Te Mg Mg Te Te K F F Al Al F F F F F F K K F F Al Al F F F F F F K K F F Al Al F F F F F F K K F F Al Al F F F F F F K K F F Al Al F F F F F F K K F F Al Al F F F F F F K", "substrate_atoms": 42, "positions_from_the_learned_potential_A": [[4.35, 6.11, 7.07], [6.22, 2.59, 7.07], [6.91, 7.02, 8.15], [3.66, 3.49, 8.15], [2.73, 0.72, 8.6], [0.8, 4.24, 8.6], [4.34, 4.35, 10.73], [6.22, 0.83, 10.74], [0.04, 3.55, 11.42], [3.48, 0.03, 11.42], [2.72, 2.72, 12.26], [0.8, 6.25, 12.26], [4.32, 6.25, 14.19], [6.25, 2.72, 14.19], [0.0, 0.0, 14.98], [3.52, 3.52, 14.98], [2.72, 0.8, 15.78], [0.8, 4.32, 15.78], [4.32, 4.32, 17.71], [6.25, 0.8, 17.71], [0.0, 3.52, 18.5], [3.52, 0.0, 18.5], [2.72, 2.72, 19.3], [0.8, 6.25, 19.3], [4.32, 6.25, 21.23], [6.25, 2.72, 21.23], [0.0, 0.0, 22.03], [3.52, 3.52, 22.03], [2.72, 0.8, 22.82], [0.8, 4.32, 22.82], [4.32, 4.32, 24.75], [6.25, 0.8, 24.75], [7.0, 3.5, 25.57], [3.56, 7.02, 25.57], [2.69, 2.69, 26.27], [0.83, 6.22, 26.27], [4.32, 6.31, 28.41], [6.22, 2.79, 28.4], [0.13, 0.03, 28.86], [3.37, 3.54, 28.86], [2.69, 0.92, 29.93], [0.8, 4.44, 29.92], [6.94, 0.09, 50.53], [1.66, 5.38, 49.88], [5.18, 5.38, 49.88], [1.66, 5.38, 48.1], [5.18, 5.38, 48.1], [4.76, 3.62, 48.1], [5.6, 0.09, 48.11], [3.42, 5.78, 48.1], [6.94, 4.97, 48.1], [1.66, 5.38, 46.33], [5.18, 5.38, 46.33], [6.94, 0.1, 45.02], [6.94, 3.62, 45.02], [1.66, 5.38, 43.73], [5.18, 5.38, 43.72], [1.66, 5.38, 41.96], [5.18, 5.38, 41.96], [4.75, 3.62, 41.95], [5.61, 0.1, 41.96], [3.42, 5.81, 41.96], [6.94, 4.95, 41.96], [1.66, 5.38, 40.19], [5.18, 5.39, 40.19], [6.94, 0.1, 38.89], [6.94, 3.62, 38.89], [1.65, 5.3, 37.61], [5.19, 5.5, 37.61], [1.63, 5.39, 35.83], [5.15, 5.39, 35.83], [4.74, 3.63, 36.03], [5.54, 0.11, 35.71], [3.39, 5.81, 35.87], [6.91, 4.96, 35.85], [1.61, 5.48, 34.07], [5.11, 5.27, 34.08], [6.96, 3.64, 33.36], [3.42, 3.62, 50.53], [5.18, 1.85, 49.88], [1.66, 1.86, 49.88], [5.18, 1.86, 48.1], [1.66, 1.86, 48.1], [1.24, 0.1, 48.1], [2.08, 3.62, 48.11], [6.94, 2.26, 48.1], [3.42, 1.45, 48.1], [5.18, 1.85, 46.33], [1.66, 1.86, 46.33], [3.42, 3.62, 45.02], [3.42, 0.1, 45.02], [5.18, 1.86, 43.73], [1.66, 1.86, 43.72], [5.18, 1.86, 41.96], [1.66, 1.86, 41.96], [1.23, 0.1, 41.95], [2.09, 3.62, 41.96], [6.94, 2.29, 41.96], [3.42, 1.43, 41.96], [5.18, 1.86, 40.19], [1.66, 1.86, 40.19], [3.42, 3.62, 38.89], [3.42, 0.1, 38.89], [5.18, 1.75, 37.61], [1.65, 1.95, 37.61], [5.15, 1.87, 35.83], [1.63, 1.87, 35.83], [1.22, 0.11, 35.98], [2.03, 3.63, 35.75], [6.91, 2.29, 35.85], [3.39, 1.44, 35.86], [5.12, 2.0, 34.08], [1.61, 1.78, 34.07], [3.48, 0.12, 33.39]], "relaxed_positions_A": [[4.35, 6.11, 7.07], [6.22, 2.59, 7.07], [6.91, 7.02, 8.15], [3.66, 3.49, 8.15], [2.73, 0.72, 8.6], [0.8, 4.24, 8.6], [4.34, 4.35, 10.73], [6.22, 0.83, 10.74], [0.04, 3.55, 11.42], [3.48, 0.03, 11.42], [2.72, 2.72, 12.26], [0.8, 6.25, 12.26], [4.32, 6.25, 14.19], [6.25, 2.72, 14.19], [0.0, 0.0, 14.98], [3.52, 3.52, 14.98], [2.72, 0.8, 15.78], [0.8, 4.32, 15.78], [4.32, 4.32, 17.71], [6.25, 0.8, 17.71], [0.0, 3.52, 18.5], [3.52, 0.0, 18.5], [2.72, 2.72, 19.3], [0.8, 6.25, 19.3], [4.32, 6.25, 21.23], [6.25, 2.72, 21.23], [0.0, 0.0, 22.03], [3.52, 3.52, 22.03], [2.72, 0.8, 22.82], [0.8, 4.32, 22.82], [4.32, 4.32, 24.75], [6.25, 0.8, 24.75], [7.0, 3.5, 25.6], [3.56, 7.03, 25.6], [2.7, 2.71, 26.3], [0.82, 6.23, 26.3], [4.32, 6.34, 28.42], [6.24, 2.81, 28.42], [0.15, 0.06, 28.91], [3.36, 3.59, 28.92], [2.72, 0.95, 29.97], [0.79, 4.47, 29.97], [6.95, 0.09, 50.53], [1.67, 5.37, 49.88], [5.19, 5.38, 49.88], [1.67, 5.37, 48.11], [5.19, 5.37, 48.11], [4.77, 3.61, 48.1], [5.61, 0.09, 48.11], [3.43, 5.77, 48.1], [6.95, 4.97, 48.1], [1.67, 5.37, 46.34], [5.19, 5.37, 46.34], [6.95, 0.1, 45.03], [6.95, 3.62, 45.03], [1.66, 5.38, 43.73], [5.19, 5.38, 43.73], [1.66, 5.38, 41.96], [5.19, 5.38, 41.96], [4.76, 3.62, 41.96], [5.62, 0.1, 41.96], [3.43, 5.81, 41.96], [6.95, 4.95, 41.96], [1.67, 5.38, 40.19], [5.19, 5.38, 40.19], [6.95, 0.1, 38.89], [6.95, 3.62, 38.89], [1.66, 5.27, 37.58], [5.19, 5.5, 37.59], [1.63, 5.38, 35.82], [5.15, 5.37, 35.82], [4.74, 3.62, 36.01], [5.54, 0.1, 35.67], [3.39, 5.8, 35.83], [6.91, 4.95, 35.82], [1.6, 5.5, 34.05], [5.11, 5.24, 34.06], [6.99, 3.61, 33.43], [3.43, 3.61, 50.53], [5.19, 1.85, 49.88], [1.67, 1.85, 49.88], [5.19, 1.85, 48.11], [1.67, 1.85, 48.11], [1.24, 0.09, 48.1], [2.09, 3.61, 48.11], [6.95, 2.25, 48.1], [3.43, 1.45, 48.1], [5.19, 1.85, 46.34], [1.67, 1.85, 46.34], [3.42, 3.62, 45.03], [3.42, 0.1, 45.03], [5.19, 1.86, 43.73], [1.66, 1.86, 43.73], [5.19, 1.86, 41.96], [1.66, 1.86, 41.96], [1.23, 0.1, 41.96], [2.1, 3.62, 41.96], [6.95, 2.29, 41.96], [3.43, 1.43, 41.96], [5.19, 1.86, 40.19], [1.67, 1.86, 40.19], [3.42, 3.62, 38.89], [3.42, 0.1, 38.89], [5.19, 1.74, 37.59], [1.66, 1.97, 37.58], [5.15, 1.86, 35.82], [1.63, 1.85, 35.82], [1.22, 0.1, 35.98], [2.02, 3.62, 35.69], [6.91, 2.28, 35.82], [3.39, 1.43, 35.83], [5.11, 1.99, 34.06], [1.6, 1.74, 34.05], [3.48, 0.09, 33.44]], "largest_force_eV_per_A": 0.055}, "notes_on_the_results": {"warnings": ["KAlF₄'s bare levels, and so the dipole, are those of its partly filled plane, and may be far from a real surface's. So may the line-up, where the crystals hardly bond."]}, "run_times": ["structure search with the learned potential PET-MAD and D3 (114 atoms): 262 s on 16 vCPUs (AMD EPYC).", "r²SCAN+rVV10 potentials and edges of a bulk crystal in our DFT code, 2 runs (12 atoms): 6 to 11 s each on 16 vCPUs (AMD EPYC).", "HSE06 band edges of a bulk crystal in our DFT code, 2 runs (12 atoms): 6 to 18 s each on 16 vCPUs (AMD EPYC).", "r²SCAN+rVV10 relaxation of a slab in our DFT code, 3 runs (42 to 114 atoms): 27 to 249 s each on 16 vCPUs (AMD EPYC, Intel Xeon).", "r²SCAN+rVV10 single point of a slab in our DFT code, 3 runs (42 to 114 atoms): 45 to 314 s each on 16 vCPUs (AMD EPYC, Intel Xeon)."]}